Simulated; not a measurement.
{"formula": "RhSnF6", "space_group": "P-1", "property": "magnetic ground state among collinear orders", "method": {"name": "r²SCAN", "program": "dft", "known_error": "On insulators without a U in our tests, it told rightly whether a magnet has a net moment or is an antiferromagnet in 124 of 135, missed measured ordered moments by 0.4 μB on average, and gave an order to 9 of 22 that really have none. Its competing phases and elements may have used any of our builds. Put on one zero, their energies agreed within 0.13 meV per atom in nine of ten, but about one magnetic run in fifty ended in another state."}, "notes": ["The moments are spins alone, and a site's is that within a sphere whose radius is about 0.4 of its atom's shortest bond. That holds only a third to three quarters of a 4d or 5d ion's spin.", "A label such as F3 counts that element's sites, in the structure's order.", "The values with spin–orbit coupling rest on a further run, with no atom moved and the spins started along c. All the others leave it out.", "The magnetic orders were compared without spin–orbit coupling, which is strong on Rh, and can change which is lowest."], "caution": "Some of these results are doubtful; see the notes after them.", "structure": {"cell": {"a": 5.062, "b": 5.143, "c": 5.527, "alpha": 64.28, "beta": 89.51, "gamma": 61.48}, "sites": [["Rh", "1a", 0, 0, 0], ["Sn", "1f", 0.5, 0, 0.5], ["F", "2i", 0.1121, 0.143, 0.2566], ["F", "2i", 0.2493, 0.1573, 0.7437], ["F", "2i", 0.4301, 0.4499, 0.2736]], "relaxed_in": "r²SCAN", "starting_structure": "a guess, made by putting other elements into another crystal's structure, and relaxing or resizing it with learned potentials"}, "values": {"magnetic_order": "ferromagnetic", "kind_of_order_is_decided_in_this_method": false, "net_moment_μB_per_formula_unit": 1.0, "magnetisation_T": 0.11, "site_moments_μB": {"Rh": 0.71, "F3": 0.03}, "with_spin_orbit": {"sizes_of_spin_moments_μB": {"Rh": 0.71}, "net_spin_moment_μB_per_formula_unit": 1.01}, "without_it_on_the_same_k_points": {"sizes_of_spin_moments_μB": {"Rh": 0.71}, "net_spin_moment_μB_per_formula_unit": 1.0}, "list_of_orders_from_another_structure_or_filling": [{"order": "spins opposed in all of the Rh–Rh pairs at 5.06 Å, all at 5.14 Å and none at 5.53 Å", "energy_meV_per_magnetic_atom": -0.2}, {"order": "spins opposed in all of the Rh–Rh pairs at 5.06 Å, none at 5.14 Å and all at 5.53 Å", "energy_meV_per_magnetic_atom": -0.2}, {"order": "parallel spins", "energy_meV_per_magnetic_atom": 0}, {"order": "spins opposed in all of the Rh–Rh pairs at 5.06 Å, all at 5.14 Å and all at 5.53 Å", "energy_meV_per_magnetic_atom": 0.1}]}, "ground_state": {"method": "r²SCAN", "program": "dft", "energy_above_hull_meV_per_atom": 53}, "notes_on_the_results": {"notes": ["By their coarse meshes of k-points, the list's energies can be several meV off.", "The runs in the list of orders had another structure, spin state or filling of the orbitals than the ground state, so their energies don't measure the coupling of its spins.", "The lowest orders that were compared lie within 1 meV per magnetic atom of each other, so in this method the crystal would order only below about 10 K, if at all, unless other pairs of spins couple more strongly.", "The crystal's relaxation began in space group R-3 with 8 atoms in the primitive cell, and didn't keep that symmetry.", "The magnetic order is undecided, since the lowest states are too close to rank with confidence. One of them has opposed spins and no net moment, and the values are for another.", "No state is clearly lower than this one, of those found from 13 collinear starts. The list's distances and energies, per Rh, are from rougher runs with fewer k-points, on one structure close to the final one. With the two compared states relaxed and with the full k-points, the best other state lies 0.2 meV per Rh lower. That is so slight that parallel spins are shown by convention. In the rougher runs, an opposed order at −0.2 meV per Rh has a gap in r²SCAN that is 0.22 eV wider than parallel spins'. The list leaves out further states, from +0.5 up.", "The starting structure's symmetry leaves electrons in a partly filled degenerate level, so strains that split it were tried too, and led to this state.", "Parallel spins gain 239 meV per Rh on leaving the crystal's symmetry, under which the electrons share a degenerate level's orbitals equally. That comes from filling some of those orbitals rather than others, together with the distortion, and mostly from the filling if the atoms hardly move.", "Without a U, the gap in r²SCAN of a compound with moments on an open d shell can be several times too narrow."]}}